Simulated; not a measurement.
{"formula": "Sr3InAs3", "space_group": "Cmce", "property": "orbital make-up of the electronic states", "method": {"name": "r²SCAN+rVV10, with Löwdin's projections of the states", "program": "our DFT code", "known_error": "In our tests on 61 crystals, our DFT code and VASP agreed within 0.05 eV on a centre and 1 point on a share nine times in ten, but another choice of orbitals often changes a share by 10 to 60% of itself, and typically moves a centre by 0.1 eV, or by 0.3 for an early metal's d and 0.7 for a metal's p."}, "notes": ["Our DFT code projects the states on free atoms' orbitals, made orthogonal by Löwdin's method, and our own script averages over energy, so counts and shares are approximate.", "A shell's centre is the mean energy of the middle 80% of its filled states, over all its element's atoms, and its marks are the means around their 10% and 90% points. Its count includes its share of the bonds, so a formally empty shell has one too.", "Energies are from the valence-band top, and states are counted down to −17 eV. A shell may have gaps between its marks, so its centre is a mean and needn't be a level. Weight in a distant band can pull a mark far out, and the centre too.", "The shares of the highest filled and the lowest empty state are means over any states that are degenerate with them. Those within 0.3 eV can differ, since a flatter band nearby can outweigh that state.", "The rest of the states lies in shells that aren't named, such as most elements' outer s, or in no orbital, as between the atoms. Most metals' empty p shells aren't projected on, so their neighbours' counts and shares take in part of that weight.", "The empty d shell of Sr is projected on for the shares, and not for the counts.", "The d shell of Sr is wide enough to take in part of the neighbours' states, so its weight in the filled states can be too high.", "These states are calculated without spin–orbit coupling, which would split In 5p."], "caution": "The crystal's structure or ground state is in some doubt; see the notes after the results.", "values": {"filled_shells": {"In 5s": {"electrons_per_atom": 1.1, "centre_eV": -6.25, "lower_mark_eV": -10.9, "upper_mark_eV": -4.5}, "In 5p": {"electrons_per_atom": 2.0, "centre_eV": null, "lower_mark_eV": null, "upper_mark_eV": -1.7}, "As 4s": {"electrons_per_atom": 1.7, "centre_eV": -9.73, "lower_mark_eV": -10.7, "upper_mark_eV": -7.1}, "As 4p": {"electrons_per_atom": 4.5, "centre_eV": -1.43, "lower_mark_eV": -3.5, "upper_mark_eV": -0.5}}, "shares_within_0.3_eV_of_the_valence_band_top_percent": {"As 4p": 85, "Sr 4d": 11, "In 5p": 1, "the rest": 3}, "shares_within_0.3_eV_of_the_conduction_band_bottom_percent": {"Sr 4d": 64, "As 4p": 19, "In 5s": 10, "As 4s": 2, "In 5p": 2, "the rest": 4}, "shares_of_the_highest_filled_state_percent": {"As 4p": 90, "Sr 4d": 7, "the rest": 3}, "shares_of_the_lowest_empty_state_percent": {"Sr 4d": 66, "As 4p": 18, "In 5s": 11, "As 4s": 2, "the rest": 4}}, "structure": {"cell": {"a": 19.459, "b": 6.799, "c": 12.794}, "sites": [["Sr", "8f", 0, 0.1735, 0.1476], ["Sr", "16g", 0.1778, 0.1832, 0.8688], ["In", "8d", 0.4112, 0, 0], ["As", "8f", 0, 0.2211, 0.3906], ["As", "16g", 0.162, 0.2245, 0.6249]], "relaxed_in": "r²SCAN+rVV10", "starting_structure": "a guess, made by putting other elements into another crystal's structure, and relaxing or resizing it with learned potentials"}, "ground_state": {"method": "r²SCAN+rVV10", "program": "our DFT code", "energy_above_hull_meV_per_atom": 46, "magnetic_order": "none"}, "notes_on_the_results": {"notes": ["Part of In 5p lies far down, among the s bands, which pull its lower mark down to −9.9 eV, and can pull its centre too, which comes out at −4.41 eV, so neither is given as a value.", "The remaining notes are on the crystal's structure and ground state.", "The crystal lies 46 meV per atom above another structure of this formula, one built by analogy with a form of Sr₃InP₃, in space group Pnma.", "At its size, the gap in r²SCAN+rVV10 is typically 20 to 40% too narrow, by our tests, and can be under half the real one."]}, "run_times": {"this_property": ["Our DFT code, r²SCAN+rVV10 single point with density of states, 2 runs (28 atoms, 75 k-points, 405-point k-mesh for the density of states): 7.2 to 7.8 min each on 16 vCPUs (Intel Xeon).", "Of these, the runs added for the analysis of the shells (methods run: r²SCAN+rVV10) used 1.9 vCPU-hours.", "Of these, the runs added for the analysis of the band edges (methods run: r²SCAN+rVV10) used 2.1 vCPU-hours.", "A calculation may also rest on runs that weren't added for it."]}}